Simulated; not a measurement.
{"formula": "CaAu3Ge", "space_group": "I4mm", "property": "plasma frequency and Fermi velocity", "method": {"name": "r²SCAN", "program": "The DFT code and BoltzTraP2 26.3.1", "known_error": "In our tests on 28 metals, its plasma frequencies missed the measured ones by 13% in the median and were mostly too high, most of all in the magnets Fe and FeSn, at 1.7 and 2.6 times the measured."}, "notes": ["BoltzTraP2 interpolated the bands from 444 irreducible k-points. The sums over the Fermi surface are at 300 K, without spin–orbit coupling. The plasma frequency is Drude's, unscreened. All electrons are taken to have one mean free path λ, which isn't calculated. Correlations that make electrons heavier are left out."], "caution": "The crystal's structure or ground state is in some doubt; see the notes after the results.", "structure": {"cell": {"a": 4.465, "c": 10.615}, "sites": [["Ca", "2a", 0, 0, 0], ["Au", "2a", 0, 0, 0.4029], ["Au", "4b", 0, 0.5, 0.2429], ["Ge", "2a", 0, 0, 0.6316]], "relaxed_in": "r²SCAN", "starting_structure": "a guess, made by putting other elements into another crystal's structure, and relaxing or resizing it with learned potentials"}, "values": {"plasma_frequency_eV": 5.63, "rms_fermi_velocity_1e5_m_per_s": 8.48, "resistivity_times_mean_free_path_1e-16_ohm_m2": 13.6, "lowest_plasma_frequency_eV": 5.51, "highest_plasma_frequency_eV": 5.69, "resistivity_times_mean_free_path_along_best_axis_1e-16_ohm_m2": 12.9, "resistivity_times_mean_free_path_along_worst_axis_1e-16_ohm_m2": 15.1}, "ground_state": {"method": "r²SCAN", "program": "dft", "energy_above_hull_meV_per_atom": 50, "magnetic_order": "none"}, "notes_on_the_results": {"notes": ["The plasma frequency is 5.69 eV in the ab plane and 5.51 along c, with a root mean square of 5.63. On their own k-mesh, these sums have 0.36 states per eV and atom at the Fermi level.", "The resistivity times λ is 12.9 × 10⁻¹⁶ Ω m² in the ab plane and 15.1 along c, with a harmonic mean of 13.6.", "The remaining notes are on the crystal's structure and ground state.", "Another structure of this formula, one built by analogy with a form of SrAu₃Ge, in space group P4/nmm, lies 23 meV per atom below the crystal."]}, "run_times": {"this_property": ["r²SCAN single point with band energies, 4 runs (5 atoms, 400 k-points): from 20 s (bands at 89 k-points) to 64 s (bands at 320 k-points) on 4 vCPUs, summing to 2.7 min.", "r²SCAN single point with band energies (5 atoms, 400 k-points, bands at 444 k-points): 16 s on 16 vCPUs (Intel Xeon).", "BoltzTraP2, band interpolation and Boltzmann transport, 3 runs (5 atoms, 5 bands): from 9 s (89 irreducible k-points) to 9 s (444 irreducible k-points) on 4 vCPUs (AMD EPYC), summing to 27 s.", "Together these used 17 vCPU-minutes."]}}